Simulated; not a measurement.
{"series": "Pb at the grain boundaries of Ni (fcc)", "what_changes": "the boundary", "about": "These values are gathered from the members' own records, and the series may have further members that aren't given here. A pair of members is compared in the methods that have both. The methods disagree on it if two put it in opposite orders, each by more than any stated margin, and it's otherwise too close to tell if one is within that margin. Signs are counted likewise. A percentage is null where the mean size is within the margin. Agreement between methods doesn't show that they're right.", "quantities": [{"quantity": "segregation energy, in eV: the guest's lowest form at the boundary less its lowest in the bulk, so negative where it's bound", "methods_and_checks": ["In our tests on 14 cases in metals, twice the area moved the lowest segregation energy by 0.04 eV on average (6% of the mean size, and at most 0.20 eV), and the change in the work of separation by 0.05 eV on average (5% of the mean size, and at most 0.39 eV). Harder searches on other potentials found a form over 0.05 eV lower, in the bulk or at the boundary, in none of 40 random cases, and on the faces in 1 of 40. This sort missed its lab check, of segregation energies in metals. Differences between guests' enthalpies in one metal were off by 0.43 eV, or 139% of their measured size. The median of three of our higher-energy boundaries stood for a polycrystal. Ours is the lowest site's energy at 0 K, while a measurement is made hot, and averages over many sites."], "members": [{"member": "Σ9 (221)[1-10] symmetric tilt boundary"}, {"member": "Σ5 (310)[001] symmetric tilt boundary"}, {"member": "Σ5 (210)[001] symmetric tilt boundary"}]}, {"quantity": "change in the ideal work of separation, in eV for each guest, when the boundary is parted into two free faces, with the guest in its lowest form on or just under either face", "methods_and_checks": ["In our tests on 14 cases in metals, twice the area moved the lowest segregation energy by 0.04 eV on average (6% of the mean size, and at most 0.20 eV), and the change in the work of separation by 0.05 eV on average (5% of the mean size, and at most 0.39 eV). Harder searches on other potentials found a form over 0.05 eV lower, in the bulk or at the boundary, in none of 40 random cases, and on the faces in 1 of 40. This sort passed its lab check, of the sign of a guest's effect on cohesion in metals. Most of those measurements are loose, and the size of the change is unchecked."], "members": [{"member": "Σ9 (221)[1-10] symmetric tilt boundary"}, {"member": "Σ5 (310)[001] symmetric tilt boundary"}, {"member": "Σ5 (210)[001] symmetric tilt boundary"}]}]}